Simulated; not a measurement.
{"formula": "Sr5MnN5", "space_group": "C2/m", "property": "effective masses", "method": {"name": "r²SCAN without spin–orbit coupling or phonons, as the bare bands' conductivity masses, averaged over each edge's carriers at 300 K", "program": "The DFT code and BoltzTraP2 26.3.1", "known_error": "Our tests don't cover masses that fail their checks, or that are from a gap under 0.1 eV."}, "notes": ["Carrier masses, by BoltzTraP2 on the DFT code's bands in r²SCAN without spin–orbit coupling, whose gap is 0.07 eV. They are averaged over the carriers in all of a band edge's valleys at 300 K, with one relaxation time. The figures in these notes are only a guide, and aren't given as values.", "Values are capped at 50 mₑ. A heavier mass is only rough, and the interpolation's noise can make it far too light.", "The remaining notes are on the crystal's structure and ground state.", "r²SCAN can choose the wrong magnetic order, or give one to a crystal that really has none."], "caution": "Some of these results are doubtful; see the notes after them.", "structure": {"cell": {"a": 9.985, "b": 11.165, "c": 8.908, "beta": 110.56}, "sites": [["Sr", "4i", 0.0741, 0, 0.1986], ["Sr", "4i", 0.3354, 0, 0.0101], ["Sr", "4i", 0.3892, 0, 0.6135], ["Sr", "8j", 0.1733, 0.2685, 0.7584], ["Mn", "4g", 0, 0.2432, 0], ["N", "4i", 0.3432, 0, 0.3152], ["N", "8j", 0.0659, 0.3322, 0.169], ["N", "8j", 0.1326, 0.1487, 0.9868]], "relaxed_in": "r²SCAN", "starting_structure": "a guess, made by putting other elements into another crystal's structure, and relaxing or resizing it with learned potentials"}, "values": {"electron_mass_mₑ": null, "hole_mass_mₑ": null}, "ground_state": {"method": "r²SCAN", "program": "dft", "energy_above_hull_meV_per_atom": 0, "magnetic_order": "antiferromagnetic"}, "notes_on_the_results": {"notes": ["Electrons: 2.05 mₑ along a, 4.85 along b and over 84 normal to the ab plane, with a harmonic mean of 4.25. Their density-of-states mass, with all bands and valleys, is 6.42 mₑ. At the edge's own wavevector, the next band of its spin lies 0.17 eV higher. Among the states within 0.1 eV of the edge, that vertical distance falls to about 0.01 eV.", "Holes: 1.41 mₑ along a, 3.03 along b and 190 normal to the ab plane, with a harmonic mean of 2.88. Their density-of-states mass, with all bands and valleys, is 4.43 mₑ. At the edge's own wavevector, the next band of its spin lies 0.19 eV lower. Among the states within 0.1 eV of the edge, that vertical distance falls to about 0.08 eV.", "The magnetic cell is twice as large as the crystal's primitive cell. That folds the bands, so the next band can be the same one, brought from another wavevector.", "With a gap under 0.1 eV the masses are unsure, since a slight error in the levels could close it, or change a light mass greatly.", "The remaining notes are on the crystal's structure and ground state.", "Calculated moments can open a gap as narrow as this crystal's in one that is really a metal, as r²SCAN's do in TaSe₂, though a real gap may also be wider."]}, "run_times": {"this_property": ["r²SCAN single point with band energies, 6 runs (44 atoms, 100 k-points, spin-polarised): from 70 s (bands at 2 k-points) to 6.1 min (bands at 320 k-points) on 16 vCPUs (AMD EPYC), summing to 24 min.", "BoltzTraP2, band interpolation and Boltzmann transport (44 atoms, 16 bands, 404 irreducible k-points): 6 s on 4 vCPUs (AMD EPYC).", "Together these used 6.4 vCPU-hours."]}}